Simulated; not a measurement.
{"formula": "Ba2NiP2", "space_group": "C2/m", "property": "plasma frequency and Fermi velocity", "method": {"name": "r²SCAN+rVV10", "program": "The DFT code and BoltzTraP2 26.3.1", "known_error": "In our tests on 28 metals, its plasma frequencies missed the measured ones by 13% in the median and were mostly too high, most of all in the magnets Fe and FeSn, at 1.7 and 2.6 times the measured."}, "notes": ["BoltzTraP2 interpolated the bands from 614 irreducible k-points. The sums over the Fermi surface are at 300 K, without spin–orbit coupling. The plasma frequency is Drude's, unscreened. All electrons are taken to have one mean free path λ, which isn't calculated. Correlations that make electrons heavier are left out."], "values": {"plasma_frequency_eV": 1.91, "rms_fermi_velocity_1e5_m_per_s": 2.41, "resistivity_times_mean_free_path_1e-16_ohm_m2": 38.5, "lowest_plasma_frequency_eV": 0.94, "highest_plasma_frequency_eV": 2.95, "resistivity_times_mean_free_path_along_best_axis_1e-16_ohm_m2": 19.2, "resistivity_times_mean_free_path_along_worst_axis_1e-16_ohm_m2": 110}, "structure": {"cell": {"a": 11.734, "b": 4.023, "c": 10.999, "beta": 106.26}, "sites": [["Ba", "4i", 0.0897, 0, 0.4033], ["Ba", "4i", 0.3008, 0, 0.8636], ["Ni", "4i", 0.4325, 0, 0.1733], ["P", "4i", 0.0337, 0, 0.9091], ["P", "4i", 0.3595, 0, 0.3403]], "relaxed_in": "r²SCAN+rVV10", "starting_structure": "a guess, made by putting other elements into a known structure and scaling its cell"}, "ground_state": {"method": "r²SCAN+rVV10", "program": "dft", "energy_above_hull_meV_per_atom": 119, "magnetic_order": "none"}, "notes_on_the_results": {"notes": ["The plasma frequency is 2.95 eV along b, 1.16 at 19° from a and 0.94 at 19° from the normal to the ab plane, with a root mean square of 1.91. On their own k-mesh, these sums have 0.59 states per eV and atom at the Fermi level.", "The resistivity times λ is 19.2 × 10⁻¹⁶ Ω m² along b, 60.2 at 5° from a and 110 at 5° from the normal to the ab plane, with a harmonic mean of 38.5."]}, "run_times": {"this_property": ["r²SCAN+rVV10 single point with band energies, 5 runs (10 atoms, 180 k-points): from 10 s (bands at 85 k-points) to 37 s (bands at 614 k-points) on 16 vCPUs (AMD EPYC), summing to 1.8 min.", "BoltzTraP2, band interpolation and Boltzmann transport, 3 runs (10 atoms, 4 bands): from 3 s (85 irreducible k-points) to 3 s (614 irreducible k-points) on 4 vCPUs (AMD EPYC), summing to 9 s.", "Together these used 29 vCPU-minutes."]}}